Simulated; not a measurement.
{"formula": "CsSr2BiO5", "space_group": "Immm", "property": "orbital make-up of the electronic states", "method": {"name": "r²SCAN, with Löwdin's projections of the states", "program": "our DFT code", "known_error": "In our tests on 61 crystals, our DFT code and VASP agreed within 0.05 eV on a centre and 1 point on a share nine times in ten, but another choice of orbitals often changes a share by 10 to 60% of itself, and typically moves a centre by 0.1 eV, or by 0.3 for an early metal's d and 0.7 for a metal's p."}, "notes": ["Our DFT code projects the states on free atoms' orbitals, made orthogonal by Löwdin's method, and our own script averages over energy, so counts and shares are approximate.", "A shell's centre is the mean energy of the middle 80% of its filled states, over all its element's atoms, and its marks are the means around their 10% and 90% points. Its count includes its share of the bonds, so a formally empty shell has one too.", "What a shell has below the lowest energy that is counted, as in the 2s bands of N, O and F, is left out, so its count can be short.", "Energies are from the valence-band top, and states are counted down to −12 eV, or −17 for Cs 5p and Bi 6s. A shell may have gaps between its marks, so its centre is a mean and needn't be a level. Weight in a distant band can pull a mark far out, and the centre too.", "The shares of the highest filled and the lowest empty state are means over any states that are degenerate with them. Those within 0.3 eV can differ, since a flatter band nearby can outweigh that state.", "The rest of the states lies in shells that aren't named, such as most elements' outer s, or in no orbital, as between the atoms. Most metals' empty p shells aren't projected on, so their neighbours' counts and shares take in part of that weight.", "The empty d shell of Sr is projected on for the shares, and not for the counts.", "The empty d shell of Cs isn't projected on, so the other atoms' shares take in part of that weight.", "The d shell of Sr is wide enough to take in part of the neighbours' states, so its weight in the filled states can be too high.", "These states are calculated without spin–orbit coupling, which would split Bi 6p and Cs 5p.", "The remaining notes are on the crystal's structure and ground state.", "The gap in r²SCAN is typically 20 to 30% too narrow, by our tests."], "values": {"filled_shells": {"Cs 5p": {"electrons_per_atom": 5.9, "centre_eV": -6.93, "lower_mark_eV": -7.1, "upper_mark_eV": -6.2}, "Bi 6s": {"electrons_per_atom": 1.0, "centre_eV": -8.4, "lower_mark_eV": -9.9, "upper_mark_eV": -6.9}, "Bi 6p": {"electrons_per_atom": 1.1, "centre_eV": -3.47, "lower_mark_eV": -5.5, "upper_mark_eV": -2.4}, "O 2p": {"electrons_per_atom": 5.2, "centre_eV": -1.33, "lower_mark_eV": -3.7, "upper_mark_eV": -0.3}}, "shares_within_0.3_eV_of_the_valence_band_top_percent": {"O 2p": 95, "Sr 4d": 2, "the rest": 3}, "shares_within_0.3_eV_of_the_conduction_band_bottom_percent": {"O 2p": 51, "Bi 6s": 22, "Sr 4d": 4, "the rest": 23}, "shares_of_the_highest_filled_state_percent": {"O 2p": 98, "the rest": 1}, "shares_of_the_lowest_empty_state_percent": {"O 2p": 46, "Bi 6s": 20, "Sr 4d": 4, "the rest": 29}}, "structure": {"cell": {"a": 4.277, "b": 6.462, "c": 11.492}, "sites": [["Cs", "2a", 0, 0, 0], ["Sr", "4j", 0.5, 0, 0.2765], ["Bi", "2c", 0.5, 0.5, 0], ["O", "2d", 0.5, 0, 0.5], ["O", "8l", 0, 0.2145, 0.3622]], "relaxed_in": "r²SCAN", "starting_structure": "a guess, made by putting other elements into another crystal's structure, and relaxing or resizing it with learned potentials"}, "ground_state": {"method": "r²SCAN", "program": "our DFT code", "energy_above_hull_meV_per_atom": 0, "magnetic_order": "none"}, "notes_on_the_results": {"notes": ["The highest energy at which Cs 5p holds most of the states is −6.48 eV, and the next band begins 1.25 eV above that."]}, "run_times": {"this_property": ["Our DFT code, r²SCAN single point with density of states, 2 runs (9 atoms, 6×6×6 k-mesh, 14×14×14 k-mesh for the density of states): 16 to 30 s each on 16 vCPUs.", "Of these, the runs added for the analysis of the shells (methods run: r²SCAN) used 8.0 vCPU-minutes.", "Of these, the runs added for the analysis of the band edges (methods run: r²SCAN) used 4.3 vCPU-minutes.", "A calculation may also rest on runs that weren't added for it."]}}